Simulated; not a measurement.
{"formula": "HgP2", "space_group": "P2_1/c", "property": "effective masses", "method": {"name": "r²SCAN without spin–orbit coupling or phonons, as the bare bands' conductivity masses, averaged over each edge's carriers at 300 K", "program": "The DFT code and BoltzTraP2 26.3.1"}, "notes": ["A carrier's mass is the harmonic mean over directions.", "The distance to the next band is the least at one k-point, among the states within 0.1 eV of the edge.", "Coordinates of k are in the reciprocal axes of the conventional cell."], "caution": "Some of these results are doubtful; see the notes after them.", "values": {"electron_mass_mₑ": 0.22, "electron_masses_by_direction_mₑ": {"normal to the ab plane": 0.16, "along a": 0.25, "along b": 0.29}, "electron_density_of_states_mass_mₑ": 0.22, "effective_density_of_conduction_states_at_300_K_per_cm3": 2.5e+18, "conduction_bottom_at": "zone-boundary point k = (0.5, 0, 0)", "distance_to_the_next_conduction_band_eV": 0.46, "hole_mass_mₑ": 0.26, "hole_masses_by_direction_mₑ": {"along c": 0.1, "normal to the bc plane": 0.89, "along b": 3.3}, "hole_density_of_states_mass_mₑ": 0.61, "effective_density_of_valence_states_at_300_K_per_cm3": 1.2e+19, "valence_top_at": "Γ", "distance_to_the_next_valence_band_eV": 0.23}, "structure": {"cell": {"a": 9.467, "b": 7.582, "c": 7.933, "beta": 102.1}, "sites": [["Hg", "4e", 0.0761, 0.2426, 0.3915], ["Hg", "4e", 0.4051, 0.5954, 0.2295], ["P", "4e", 0.0945, 0.7451, 0.9001], ["P", "4e", 0.2356, 0.5227, 0.4477], ["P", "4e", 0.2437, 0.5221, 0.9217], ["P", "4e", 0.3617, 0.5694, 0.7127]], "relaxed_in": "r²SCAN", "starting_structure": "a guess, made by putting other elements into another crystal's structure, and relaxing or resizing it with learned potentials"}, "ground_state": {"method": "r²SCAN", "program": "dft", "energy_above_hull_meV_per_atom": 16, "magnetic_order": "none"}, "notes_on_the_results": {"notes": ["The gap of these bands, 0.28 eV, is well under HSE06's with spin–orbit coupling, 0.71, so a light band's mass is probably too light.", "The remaining notes are on the crystal's structure and ground state.", "The crystal lies 16 meV per atom above another structure of this formula, one built by analogy with a form of CdP₂, in space group Pna2_1.", "In r²SCAN, a gap as narrow as this crystal's is often half the real one, or less."], "on_the_method": {"known_error": "These bands' gap is far from HSE06's, which our tests don't cover, and a light band's mass can then be off by a factor of two or more."}}, "run_times": {"this_property": ["r²SCAN single point with band energies, 6 runs (24 atoms, 40 k-points): from 10 s (bands at 32 k-points) to 63 s (bands at 320 k-points) on 16 vCPUs, summing to 3.8 min.", "BoltzTraP2, band interpolation and Boltzmann transport (24 atoms, 4 bands, 685 irreducible k-points): 11 s on 4 vCPUs (AMD EPYC).", "Together these used 62 vCPU-minutes."]}}